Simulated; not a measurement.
{"property": "how strain changes a point defect's energies", "host": "zinc-blende GaP", "formula": "GaP", "defect": "Mn on a site of Ga", "symbol": "Mn_Ga", "method": "Plane-wave PAW DFT, in a supercell of 256 sites with one k-point away from Γ, Gaussian smearing of 0.01 eV and no symmetry, at 0 K and without vibrations, dispersion or spin–orbit coupling. Each charge starts from its own lowest site, structure and spin, which a search of many sites, rebonded shapes and random moves had found in r²SCAN and HSE06, without strain. HSE06 relaxed the atoms to 0.005 eV/Å without strain, and to 0.01 at each strain of the series. DD-r²SCAN and r²SCAN each moved the atoms again, without strain. Each method has its own lattice and elastic constants, and its cutoff's middle is 390 eV in HSE06, 570 eV in DD-r²SCAN and 570 eV in r²SCAN. DD-r²SCAN is a dielectric-dependent global hybrid on r²SCAN, whose 10.7% of exact exchange is the inverse of r²SCAN's optical permittivity. G₀W₀ gives only the slope of the host's gap, on r²SCAN's orbitals and lattice and among 6×6×6 k-points. Each relaxed cell was searched for lower electronic states, with an open shell's net spin held. A strained one starts from the unstrained structure and magnetic order, so another form may come lower under strain. Dipoles come from the stress less the perfect supercell's, averaged over the defect's own symmetry. Charged formation energies have Kumagai and Oba's correction, with r²SCAN's static permittivity and its slope in the strain. Their dipoles take the band edge's own slope, in place of the program's estimated offset.", "known_error": "Against measurements, and as a share of their mean size, HSE06 missed the volumes of 12 dopants in Si, Ge, GaAs and diamond by 20% on average, the pressure shifts of 16 levels in Si, Ge, GaAs and InP by 19%, and the traceless dipoles of 6 defects in Si and diamond by 26%, with every clear sign right. Most of those levels' shifts are largely the band's own. No other host was checked, and so no oxide or nitride.", "definitions": "Strain and stress are positive in tension. The conventional cell's a lies along x and its b in the plane of x and y, and tensors are listed as xx, yy, zz, yz, xz and xy. The elastic dipole is minus the formation energy's slope in the strain, with the atoms' chemical potentials fixed. The relaxation volume is that energy's slope in the pressure, where 1 Å³ is 6.24 meV/GPa. It's the crystal's change of volume at a fixed number of sites. An atom's listed neighbours are only its nearest, and may leave out bonds that are over about a tenth longer. A charged defect's values depend on where its electrons go, and have the Fermi level tied to the valence band's top unless they name the conduction band. Where a strain splits either edge, dipoles and slopes take its mean, while the series takes the highest valence state and the lowest conduction one. Under biaxial strain the crystal is a film on the named plane with a free face, and under uniaxial stress a bar along the named direction with free sides, both by linear elasticity. Slopes are for the printed orientation under each equivalent plane or direction. The series takes at each sign the one that lowers the energy most, as if the defect could turn. Each charge is oriented and turned by itself, so the difference of two charges' printed slopes needn't be a level's.", "notes": ["At a uniaxial strain of -1% in HSE06, the charge 0 may have changed its form, as its energy is 17 meV lower than the stresses account for."], "host_crystal": {"space_group": "F-43m", "a_b_c_Å": {"HSE06": [5.465, 5.465, 5.465], "DD-r²SCAN": [5.444, 5.444, 5.444], "r²SCAN": [5.452, 5.452, 5.452]}, "volume_per_atom_Å3": {"HSE06": 20.4, "DD-r²SCAN": 20.17, "r²SCAN": 20.26}, "bulk_modulus_GPa": {"HSE06": 88, "DD-r²SCAN": 91, "r²SCAN": 88}, "elastic_constants_in_HSE06_GPa": {"C11": 142, "C12": 61, "C44": 72}, "band_gap_eV": {"HSE06": 2.27, "DD-r²SCAN": 2.35, "r²SCAN": 1.85}, "gap_under_pressure_meV_per_GPa": {"HSE06": -20.1, "DD-r²SCAN": -18.0, "r²SCAN": -19.1, "G₀W₀": -13.3}, "dipole_to_add_per_unit_charge_for_the_conduction_band_in_HSE06_eV": [-1.8, -1.8, -1.8, 0.0, 0.0, 0.0]}, "states": [{"charge": 0, "net_spin_μB": 4, "structure_in_HSE06": {"point_group_within_0.04_Å": "-42m", "in_words": "One Mn has 4 P at 2.41 Å, and lies on a site of Ga, which in the perfect crystal has 4 neighbours at a mean 2.37 Å. The largest moments, in μB, are 4.22 on Mn.", "nearest_atoms_Å": ["Mn 0.00 0.00 0.00", "P -1.34 -1.42 -1.41", "P 1.34 1.41 -1.41", "P 1.34 -1.41 1.42", "P -1.34 1.41 1.42"]}, "Bader_charges_and_volumes_in_HSE06": "Mn +1.04 e and 14.3 Å³; the perfect host's Ga +0.97 e and 14.6 Å³; the perfect host's P -0.97 e and 26.2 Å³", "elastic_dipole_eV": {"HSE06": [-1.9, 3.3, 3.3, 0.0, 0.0, 0.0], "DD-r²SCAN": [-2.2, 3.2, 3.2, 0.0, 0.0, 0.0], "r²SCAN": [-2.9, 2.4, 2.4, 0.0, 0.0, 0.0]}, "relaxation_volume_Å3": {"HSE06": 2.8, "DD-r²SCAN": 2.5, "r²SCAN": 1.1}, "slopes_of_the_formation_energy": {"meV_per_%_of_biaxial_strain": {"(0 0 1), (0 1 0)": {"HSE06": 15, "DD-r²SCAN": 17, "r²SCAN": 26}, "(1 0 0)": {"HSE06": -83, "DD-r²SCAN": -83, "r²SCAN": -73}}, "meV_per_%_of_strain_under_uniaxial_stress": {"[1 1 0], [1 -1 0], [1 0 -1], [1 0 1]": {"HSE06": 7, "DD-r²SCAN": 8, "r²SCAN": 13}, "[0 1 1], [0 1 -1]": {"HSE06": -40, "DD-r²SCAN": -40, "r²SCAN": -36}}}}, {"charge": -1, "net_spin_μB": 5, "structure_in_HSE06": {"point_group_within_0.04_Å": "-43m", "in_words": "One Mn has 4 P at 2.43 Å, and lies on a site of Ga, which in the perfect crystal has 4 neighbours at a mean 2.37 Å. The largest moments, in μB, are 4.44 on Mn.", "nearest_atoms_Å": ["Mn 0.00 0.00 0.00", "P -1.40 -1.40 -1.40", "P 1.40 1.40 -1.40", "P 1.40 -1.40 1.40", "P -1.40 1.40 1.40"]}, "Bader_charges_and_volumes_in_HSE06": "Mn +1.04 e and 14.5 Å³", "elastic_dipole_eV": {"HSE06": [2.3, 2.3, 2.3, 0.0, 0.0, 0.0], "DD-r²SCAN": [2.2, 2.2, 2.2, 0.0, 0.0, 0.0], "r²SCAN": [1.5, 1.5, 1.5, 0.0, 0.0, 0.0]}, "relaxation_volume_Å3": {"HSE06": 4.1, "DD-r²SCAN": 3.9, "r²SCAN": 2.7}, "relaxation_volume_with_the_Fermi_level_at_the_conduction_band_Å3": {"HSE06": 7.3, "DD-r²SCAN": 6.8, "r²SCAN": 5.7}, "slopes_of_the_formation_energy": {"meV_per_%_of_biaxial_strain": {"(0 0 1), (0 1 0), (1 0 0)": {"HSE06": -26, "DD-r²SCAN": -25, "r²SCAN": -17}}, "meV_per_%_of_strain_under_uniaxial_stress": {"[1 1 0], [1 -1 0], [1 0 -1], [0 1 1], [0 1 -1], [1 0 1]": {"HSE06": -13, "DD-r²SCAN": -12, "r²SCAN": -8}}}}], "levels": [{"transition": "(0/-1)", "above_the_valence_band_eV": {"HSE06": 0.23, "DD-r²SCAN": 0.34, "r²SCAN": 0.27}, "growth_of_its_distance_from_the_valence_band_meV_per_GPa": {"HSE06": 8, "DD-r²SCAN": 9, "r²SCAN": 10}, "growth_of_its_distance_from_the_conduction_band_meV_per_GPa": {"HSE06": -28, "DD-r²SCAN": -27, "r²SCAN": -29}}], "agreement_of_the_methods": "Each of the defect's volumes and slopes has 3 methods. Of the 11 that aren't close to zero, they agree on every sign, and their range is a median 35% of the largest size. They agree on the order of the charges' volumes.", "series_in_HSE06": {"hydrostatic_pressure": {"volume_change_%": [-1.5, 0.0, 1.5], "pressure_GPa": [1.36, 0.0, -1.27], "band_gap_eV": [2.246, 2.271, 2.295], "charge_0": {"change_in_formation_energy_meV": [22, 0, -24], "mean_distance_from_Mn_to_its_4_nearest_P_Å": [2.393, 2.408, 2.423]}, "charge_-1": {"change_in_formation_energy_meV": [34, 0, -35], "mean_distance_from_Mn_to_its_4_nearest_P_Å": [2.412, 2.427, 2.44]}, "(0/-1)_above_the_valence_band_eV": [0.243, 0.231, 0.22]}, "biaxial_strain_on_(0 0 1)_unless_another_is_named": {"strain_%": [-2.0, -1.0, 0.0, 1.0, 2.0], "stress_GPa": [-3.21, -1.55, 0.0, 1.46, 2.82], "volume_change_per_unit_strain": 1.14, "band_gap_eV": [2.046, 2.16, 2.271, 2.114, 1.959], "rise_of_the_valence_top_beyond_its_mean_slope_meV": [81, 38, 0, 71, 139], "what_spin–orbit_coupling_would_add_to_that_rise_meV": [0, 0, 0, -18, -24], "charge_0": {"plane": ["(0 0 1)", "(0 0 1)", null, "(1 0 0)", "(1 0 0)"], "change_in_formation_energy_meV": [-54, -21, 0, -83, -168], "mean_distance_from_Mn_to_its_4_nearest_P_Å": [2.384, 2.396, 2.408, 2.418, 2.428]}, "charge_-1": {"change_in_formation_energy_meV": [-40, -15, 0, -100, -200], "mean_distance_from_Mn_to_its_4_nearest_P_Å": [2.405, 2.416, 2.427, 2.437, 2.449]}, "(0/-1)_above_the_valence_band_eV": [0.245, 0.237, 0.231, 0.215, 0.199]}, "uniaxial_stress_along_[1 1 0]_unless_another_is_named": {"strain_%": [-1.0, 0.0, 1.0], "stress_GPa": [-1.5, 0.0, 1.44], "volume_change_per_unit_strain": 0.56, "band_gap_eV": [2.175, 2.271, 2.183], "rise_of_the_valence_top_beyond_its_mean_slope_meV": [60, 0, 34], "what_spin–orbit_coupling_would_add_to_that_rise_meV": [-17, 0, -6], "charge_0": {"direction": ["[1 1 0]", null, "[0 1 1]"], "change_in_formation_energy_meV": [-45, 0, -41], "mean_distance_from_Mn_to_its_4_nearest_P_Å": [2.404, 2.408, 2.413]}, "charge_-1": {"change_in_formation_energy_meV": [-49, 0, -48], "mean_distance_from_Mn_to_its_4_nearest_P_Å": [2.421, 2.427, 2.432]}, "(0/-1)_above_the_valence_band_eV": [0.227, 0.231, 0.224]}}, "run_times": ["HSE06 relaxation and search for lower states of the perfect supercell, in the DFT code (256 atoms): 56 s on one H200.", "HSE06 relaxation and search for lower states, in the DFT code, 3 runs (256 atoms): 59 to 135 s each on one H100.", "HSE06 relaxations and searches for lower states under strain of the perfect supercell, in the DFT code, 4 runs (256 atoms): 94 to 171 s each on one H200.", "HSE06 relaxations and searches for lower states under strain of the perfect supercell, in the DFT code (256 atoms): 179 s on one H100.", "HSE06 relaxations and searches for lower states under strain, in the DFT code, 2 runs (256 atoms): 485 to 619 s each on one H100.", "DD-r²SCAN relaxation and search for lower states of the perfect supercell, in the DFT code (256 atoms): 99 s on one H200.", "DD-r²SCAN relaxation and search for lower states, in the DFT code, 2 runs (256 atoms): 108 to 192 s each on one H100.", "r²SCAN relaxation and search for lower states of the perfect supercell, in the DFT code (256 atoms): 223 s on 32 vCPUs (AMD EPYC).", "r²SCAN relaxation and search for lower states, in the DFT code, 2 runs (256 atoms): 523 to 635 s each on 32 vCPUs (Intel Xeon)."]}